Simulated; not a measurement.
{"reaction": "NbBr5 + BCl3 → NbBr4Cl + BBrCl2", "what": "Exchange of ligands in the gas: Br on Nb changes places with Cl on the B of BCl3.", "about": "One reaction of two uncharged molecules in the gas. The first is a precursor for atomic layer or chemical vapour deposition, a fragment of one or the product of its earlier exchanges, and the other a co-reactant, etchant, by-product or radical that it may meet. Such reactions run where doses overlap, and are only analogues of those on a surface. The reaction was listed by rule, so the same pair may react faster in another way, and its molecules may never have been made. Each is taken as a monomer, though some, such as BH3 and many of Al's, dimerise. Formulas show which atoms are joined, and no multiple bonds.", "method": {"program": "PySCF 2.15.1, in Gaussian basis sets with density fitting. Elements beyond Kr have scalar-relativistic core potentials, and lighter ones no relativity.", "search": "The learned potential OrbMol-v2 searched each molecule's shapes, conformers and spins. It sought the path from random guesses with the bonds half made, and by drawing the free molecules together, and followed each saddle down on both sides. Isomers of one complex are taken to interconvert freely.", "structures": "The lowest few forms of each molecule and the lowest path's saddles were relaxed in ωB97X-D3(BJ), in def2-TZVP with def2-SVP on C and H. So were that path's intermediates, and the reactants' complex and the deepest one where the potential binds them by over 34 kJ/mol, in one whole spin. That functional also gave the harmonic vibrations (by finite differences), the dipoles, the Mayer bond orders and the Hirshfeld charges, whose free atoms are spherical, spin-restricted Hartree–Fock ones.", "energies": "Single points on those structures in def2-TZVPD, with no counterpoise correction. ωB97M-V is the main method, and each molecule has the spin that is lowest in it. Open shells are unrestricted, and so is a singlet saddle, pair's complex or molecule with a partly filled d shell, where ωB97X-D3(BJ) finds that lower. Those states were tested for stability only in that functional, from which the others start. The d⁰ molecules of Cr, Ru and Os were tested too, unless a doubt says otherwise, but are taken as open shells only where all four functionals prefer that by 8 kJ/mol or more, since exact exchange favours it. Other singlet molecules are restricted and untested. r²SCAN has no exact exchange, and usually puts barriers too low. Spin–orbit coupling is left out, but for the levels of free O, OH and halogen atoms, which are from separate first-order PBE0 runs in our DFT code.", "CCSD(T)": "On restricted Hartree–Fock orbitals with a frozen core, in def2-TZVPP, plus MP2's change on going to def2-QZVPP. It isn't extrapolated to a complete basis. Transition metals' outer s and p shells, and the d shells of Ga to Br and In to I, are correlated in these valence bases with no counterpoise correction, which overbinds their saddles and complexes (by up to 26 kJ/mol, or 39%, in a few tests in MP2).", "thermal_terms": "Ideal gases at 1 bar, of rigid rotors with unscaled harmonic vibrations, each in one conformer. The entropy of modes under about 100 cm⁻¹ is damped by Grimme's formula. All the methods share these terms.", "rates": "Transition-state theory from the free reactants over each saddle, with Eckart's tunnelling. That is in series with their meeting, as hard spheres 5 Å across, and with the products' parting, by detailed balance with such a meeting (or for a single product, with its falling apart at kT/h). They're forward rates, in the limit of high pressure, with any complex in a steady state. An error of 10 kJ/mol changes one eightfold at 300 °C. The shared entropies' error can be tenfold too, and isn't in the spread."}, "known_errors": ["Against measurements on small molecules, ωB97M-V missed three of our five marks. Its reaction enthalpies are off by 7 kJ/mol on average (8%) in 27 cases with no transition metal, which passed, and by 20 (24%) in 14 with one, which missed. Its 16 rates of abstraction are off threefold on average, which passed. Its 12 other rates are off twentyfold, and their changes between like cases by 106%, which missed. The worst are its only two of transition metals: Ti(NMe2)4 with NH3 is ten million times too slow, for no known reason, and Fe(CO)4 with H2, which changes spin, 20,000 times too fast. Its 20 activation energies are off by 7 kJ/mol (42%), which missed. In that order CCSD(T), which lacks that Ti case, is off by 6%, 16%, elevenfold, eightfold and 21%. Four more cases have no calculated rate. Nearly all the rates are of silanes and germanes, and none is of Mo, W, Ru, Rh or Ir, nor of an exchange between centres, a silylation, an addition to an oxo or a transfer of O.", "In 47 random cases with a rate, most of them small, a separate search from other random starts gave one over ten times higher in 1 (2%), by 300,000 times, and over ten times lower in 2.", "DFT refines only the potential's lowest saddle for a stage, unless that fails. "], "molecules": {"NbBr5": {"spin": "singlet", "reacting_bonds": ["Nb–Br 2.45 Å, order 1.16"], "charges_e": ["Nb +0.61"], "dipole_D": 0.01, "symmetry_number": 6}, "BCl3": {"spin": "singlet", "reacting_bonds": ["B–Cl 1.74 Å, order 1.33"], "charges_e": ["B +0.16"], "dipole_D": 0.0, "symmetry_number": 6}, "NbBr4Cl": {"spin": "singlet", "reacting_bonds": ["Nb–Cl 2.30 Å, order 1.14"], "charges_e": ["Nb +0.63"], "dipole_D": 0.11, "symmetry_number": 3}, "BBrCl2": {"spin": "singlet", "reacting_bonds": ["B–Br 1.90 Å, order 1.34"], "charges_e": ["B +0.14"], "dipole_D": 0.05, "symmetry_number": 2}}, "reaction_enthalpy_at_298_K_kJ_mol": {"ωB97M-V": 10.5, "PW6B95-D3(BJ)": 13.6, "PBE0-D3(BJ)": 12.5, "r²SCAN-D4": 10.5, "CCSD(T)": 11.6, "range": "3.1 kJ/mol, 26% of their mean size", "signs": "agree"}, "of_which_zero_point_kJ_mol": -0.2, "reaction_entropy_at_298_K_J_mol_K": 16.6, "ωB97M-V_reaction_free_energy_at_1_bar_kJ_mol": {"100 °C": 4.1, "200 °C": 2.2, "300 °C": 0.3, "400 °C": -1.7}, "paths": [{"whole_spin": "singlet", "tries": 192, "path": "The lowest found. A lower one may exist.", "stages": [{"saddle_between": "the reactants' complex and an intermediate with both the old and the new bonds, by descents in DFT", "imaginary_mode_cm-1": "106i", "enthalpy_over_the_free_reactants_at_298_K_kJ_mol": {"ωB97M-V": 4.4, "PW6B95-D3(BJ)": 1.6, "PBE0-D3(BJ)": 2.0, "r²SCAN-D4": 10.1, "range": "8.5 kJ/mol, of values near zero", "signs": "too near zero to tell"}, "of_which_zero_point_kJ_mol": 0.8, "entropy_at_298_K_J_mol_K": -172.3, "parting": ["Nb–Br 2.56 Å, order 0.87", "B–Cl 1.84 Å, order 0.97"], "forming": ["Nb–Cl 2.73 Å, order 0.44", "B–Br 2.49 Å, order 0.36"], "charge_on_the_first_reactants_atoms_e": 0.05, "structure_Å": "Nb 0.00 0.00 0.00; Br -0.11 2.18 1.09; Br -0.49 -1.97 -1.36; Br -2.34 -0.37 0.98; Br 1.29 -1.09 1.66; Br 1.67 0.77 -1.56; Cl -1.66 1.21 -1.79; B -3.26 0.92 -0.94; Cl -4.29 -0.27 -1.69; Cl -3.93 2.32 -0.13"}, {"saddle_between": "an intermediate with both the old and the new bonds and the products' complex, by descents in DFT", "imaginary_mode_cm-1": "179i", "enthalpy_over_the_free_reactants_at_298_K_kJ_mol": {"ωB97M-V": 12.3, "PW6B95-D3(BJ)": 10.9, "PBE0-D3(BJ)": 11.2, "r²SCAN-D4": 18.6, "range": "7.7 kJ/mol, 58% of their mean size", "signs": "agree"}, "of_which_zero_point_kJ_mol": 0.3, "entropy_at_298_K_J_mol_K": -169.6, "parting": ["Nb–Br 2.84 Å, order 0.46", "B–Cl 2.43 Å, order 0.31"], "forming": ["Nb–Cl 2.40 Å, order 0.89", "B–Br 1.99 Å, order 0.99"], "charge_on_the_first_reactants_atoms_e": 0.14, "structure_Å": "Nb 0.00 0.00 0.00; Br 0.36 2.41 0.21; Br -0.93 -2.26 0.09; Br -1.91 0.48 2.05; Br 1.42 -0.45 1.91; Br 1.47 -0.36 -1.82; Cl -1.98 0.58 -1.22; B -3.37 0.87 0.75; Cl -3.79 2.55 0.58; Cl -4.53 -0.40 0.50"}], "lowest_complexes_found": [{"what": "an intermediate with both the old and the new bonds", "enthalpy_over_the_free_reactants_at_298_K_kJ_mol": {"ωB97M-V": 4.5, "PW6B95-D3(BJ)": 2.8, "PBE0-D3(BJ)": 0.5, "r²SCAN-D4": 11.9, "range": "11.4 kJ/mol, of values near zero", "signs": "too near zero to tell"}, "entropy_at_298_K_J_mol_K": -161.7, "parting": ["Nb–Br 2.67 Å, order 0.67", "B–Cl 1.92 Å, order 0.82"], "forming": ["Nb–Cl 2.59 Å, order 0.59", "B–Br 2.13 Å, order 0.75"], "charge_on_the_first_reactants_atoms_e": 0.19}]}], "rates": {"°C": [100, 200, 300, 400], "log10_rate_constant_cm3_per_molecule_and_s": {"ωB97M-V": [-17.1, -16.7, -16.4, -16.2], "PW6B95-D3(BJ)": [-16.9, -16.5, -16.2, -16.0], "PBE0-D3(BJ)": [-17.0, -16.6, -16.3, -16.1], "r²SCAN-D4": [-18.0, -17.4, -17.0, -16.6], "range": [1.1, 0.9, 0.8, 0.6]}, "ωB97M-V_log10_chance_per_collision": [-7.5, -7.1, -6.8, -6.6], "ωB97M-V_limited_at_300_°C_by": "a saddle", "ωB97M-V_tunnelling_factor_at_the_highest_saddle": [1.0, 1.0, 1.0, 1.0]}, "run_times": ["search over shapes, conformers and spins, with the learned potential OrbMol-v2, 4 runs (4 to 6 atoms): 11 to 21 s each on 4 vCPUs (AMD EPYC).", "ωB97X-D3(BJ) relaxations and vibrations, and single points in four functionals, in PySCF, 3 runs (4 to 6 atoms): 57 to 1,938 s each on 8 vCPUs (AMD EPYC).", "ωB97X-D3(BJ) relaxations and vibrations, and single points in four functionals, in PySCF (4 atoms): 66 s on 4 vCPUs (AMD EPYC).", "search for a reaction's path, with the learned potential OrbMol-v2, 2 runs (10 atoms): 274 to 311 s each on 16 vCPUs (AMD EPYC).", "ωB97X-D3(BJ) saddle search and vibrations, and single points in four functionals, in PySCF, 2 runs (10 atoms): 9,193 to 10,294 s each on 16 vCPUs (AMD EPYC).", "ωB97X-D3(BJ) relaxation of a complex, its vibrations, and single points in four functionals, in PySCF (10 atoms): 5,156 s on 16 vCPUs (Intel Xeon).", "CCSD(T) in a triple-zeta basis, and MP2 in that and a quadruple-zeta one, in PySCF (6 atoms): 1,318 s on 32 vCPUs (AMD EPYC).", "CCSD(T) in a triple-zeta basis, and MP2 in that and a quadruple-zeta one, in PySCF (4 atoms): 63 s on 4 vCPUs (AMD EPYC).", "CCSD(T) in a triple-zeta basis, and MP2 in that and a quadruple-zeta one, in PySCF (6 atoms): 2,102 s on 16 vCPUs (AMD EPYC).", "CCSD(T) in a triple-zeta basis, and MP2 in that and a quadruple-zeta one, in PySCF (4 atoms): 47 s on 8 vCPUs (AMD EPYC)."]}